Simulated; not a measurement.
{"series": "Covers on the 1.86 nm (111) film of Cu (fcc)", "what_changes": "the element on its upper face, at 9.0 atoms per nm²", "about": "These values are gathered from the members' own records, and the series may have further members that aren't given here. A pair of members is compared in the methods that have both. The methods disagree on it if two put it in opposite orders, each by more than any stated margin, and it's otherwise too close to tell if one is within that margin. Signs are counted likewise. A percentage is null where the mean size is within the margin. Agreement between methods doesn't show that they're right.", "quantities": [{"quantity": "the change in the ballistic conductance along [10-1], in % of the bare film's", "methods_and_checks": ["Plane-wave DFT in VASP, for perfect, free-standing cuts through the crystal, relaxed in r²SCAN, and scaled to each other method's lattice. The cover has one atom in every 2 repeats of the bare film, or 9.0 per nm². It's perfectly ordered, so it changes the bands but scatters nothing. Its atoms lie 2.5 Å apart, in rows that are 4.4 Å apart and run at 60° to [10-1] and 30° to [1-21]. Sizes are nominal. The ballistic conductance counts the open channels at 300 K, and isn't a resistivity. It hasn't been checked against measurements."], "members": [{"member": "F", "r²SCAN": -26.0, "PBEsol": -26.0, "RPBE": -26.0}, {"member": "H", "r²SCAN": -33.0, "PBEsol": -32.0, "RPBE": -33.0}, {"member": "N", "note": "In r²SCAN the cover is unstable to its molecules at this coverage.", "r²SCAN": -34.0, "PBEsol": -33.0, "RPBE": -36.0}, {"member": "O", "note": "It has moments in r²SCAN, unlike the bulk in these runs. r²SCAN tends to overestimate a metal's moments, so they may be too large or spurious. The methods differ by over half on the largest moment, which is part of their spread.", "r²SCAN": -31.0, "PBEsol": -30.0, "RPBE": -30.0}], "agreement": {"margin": 3.0, "all methods": {"on_each_member's_sign": {"agree": 4, "disagree": 0}, "on_each_pair's_order": {"agree": 3, "disagree": 0, "too_close_to_tell": 3}}, "PBEsol against r²SCAN": {"on_each_member's_sign": {"agree": 4, "disagree": 0}, "on_each_pair's_order": {"agree": 3, "disagree": 0, "too_close_to_tell": 3}, "mean_difference": 0.75, "mean_absolute_difference_as_percent_of_the_mean_size": 2.4, "mean_absolute_difference_in_changes_between_members_as_percent_of_their_mean_size": 11.5}, "RPBE against r²SCAN": {"on_each_member's_sign": {"agree": 4, "disagree": 0}, "on_each_pair's_order": {"agree": 3, "disagree": 0, "too_close_to_tell": 3}, "mean_difference": -0.25, "mean_absolute_difference_as_percent_of_the_mean_size": 2.4, "mean_absolute_difference_in_changes_between_members_as_percent_of_their_mean_size": 34.6}}}, {"quantity": "the change in the ballistic conductance along [1-21], in % of the bare film's", "methods_and_checks": ["Plane-wave DFT in VASP, for perfect, free-standing cuts through the crystal, relaxed in r²SCAN, and scaled to each other method's lattice. The cover has one atom in every 2 repeats of the bare film, or 9.0 per nm². It's perfectly ordered, so it changes the bands but scatters nothing. Its atoms lie 2.5 Å apart, in rows that are 4.4 Å apart and run at 60° to [10-1] and 30° to [1-21]. Sizes are nominal. The ballistic conductance counts the open channels at 300 K, and isn't a resistivity. It hasn't been checked against measurements."], "members": [{"member": "F", "r²SCAN": -10.0, "PBEsol": -10.0, "RPBE": -11.0}, {"member": "H", "r²SCAN": -18.0, "PBEsol": -19.0, "RPBE": -19.0}, {"member": "N", "note": "In r²SCAN the cover is unstable to its molecules at this coverage.", "r²SCAN": -20.0, "PBEsol": -20.0, "RPBE": -22.0}, {"member": "O", "note": "It has moments in r²SCAN, unlike the bulk in these runs. r²SCAN tends to overestimate a metal's moments, so they may be too large or spurious. The methods differ by over half on the largest moment, which is part of their spread.", "r²SCAN": -18.0, "PBEsol": -19.0, "RPBE": -18.0}], "agreement": {"margin": 3.0, "all methods": {"on_each_member's_sign": {"agree": 4, "disagree": 0}, "on_each_pair's_order": {"agree": 3, "disagree": 0, "too_close_to_tell": 3}}, "PBEsol against r²SCAN": {"on_each_member's_sign": {"agree": 4, "disagree": 0}, "on_each_pair's_order": {"agree": 3, "disagree": 0, "too_close_to_tell": 3}, "mean_difference": -0.5, "mean_absolute_difference_as_percent_of_the_mean_size": 3.0, "mean_absolute_difference_in_changes_between_members_as_percent_of_their_mean_size": 13.3}, "RPBE against r²SCAN": {"on_each_member's_sign": {"agree": 4, "disagree": 0}, "on_each_pair's_order": {"agree": 3, "disagree": 0, "too_close_to_tell": 3}, "mean_difference": -1.0, "mean_absolute_difference_as_percent_of_the_mean_size": 6.1, "mean_absolute_difference_in_changes_between_members_as_percent_of_their_mean_size": 20.0}}}]}